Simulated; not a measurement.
{"property": "cleavage with guests", "host": "Co", "host_structure": "hcp", "plane": "(0 0 0 1)", "guest": "Si on Co sites", "coverage": "4.78 per nm², which is 1 in 4 of the plane's own cells", "series": ["The cleavage of hcp Co on (0 0 0 1), with guests on Co sites, 1 in 4 cells", "The cleavage of hcp Co on (0 0 0 1), with Si on Co sites"], "definition": "The guests lie in an ordered sheet at the cut. The work of separation is the energy to part the crystal at a cut, per unit area, and so is the sum of the two new faces' energies. The rigid one moves the two sides apart with no atom relaxed, and the traction is its slope with the opening. The relaxed work's change for each guest is the guest's energy on the new face less that in the crystal, which is the segregation energy in Rice and Wang's theory of embrittlement. A negative one weakens the crystal. The number of guests is fixed, as in a fast fracture, and every cell is neutral. The relaxed work takes them from their lowest form in the crystal to their lowest on a face, and the rigid one parts the crystal as it has relaxed around them. The rigid values are those of one cut. The cut one layer further along, or one that leaves the guests on the other half, can be weaker. Other defects of the same atoms in the crystal, such as an interstitial guest beside a vacancy, weren't searched, and may be lower. The z axis is the plane's normal, so a slab's upper face is (0 0 0 1).", "method": "PBEsol in VASP 6.6.1 (a patched build), on 32 sites that are 15.9 Å thick, in a cell of 4.91 × 4.91 Å at 60°, with about 12.5 Å of vacuum once they're apart. The learned potential PET-OMat ranked the plane's cuts, of which PBEsol's lowest was taken, and searched the clean faces for a reconstruction in this cell. It then relaxed the guest from the faces' outermost Co sites, and from each sort of Co site in the crystal, in 22 relaxations. PBEsol relaxed the lowest forms, and every value and structure here is DFT's. In the crystal the plane's lattice and the cell's lean were held, and its height relaxed on the coarser mesh, so the traction at no opening isn't quite zero. The guest was given no moment of its own in its relaxations. Proposed forms in which a layer peels off, or a whole dense plane of a clean face slides onto other sites, were left out, since in a metastable crystal they begin another phase. The slab's middle, with 8 of its atoms, was held as in the crystal. The rest was relaxed on 36 k-points, and the energy is on 81 k-points, with Methfessel–Paxton smearing of 0.16 eV and, where its faces differ, a dipole correction. A relaxation had that only if the slab has a gap and its two vacuum levels differ by over 1 eV. The closed cell has the same points in the plane, and its cut was opened by lengthening its third vector, with fewer points along that as it opens, which can move the curve's tail by up to 3% of the work. All values are from plane waves to 600 eV and the PAW datasets Co_sv_GW and Si. Stresses were corrected for the basis's Pulay stress. The runs had collinear spin, from a ferromagnetic start. r²SCAN, RPBE and r²SCAN+rVV10 repeated the key energies, and the traction at PBEsol's peak, as single points on its structures, strained to their own lattices, but for r²SCAN+rVV10, which is on r²SCAN's. The other functionals had the starting moments of PBEsol's magnetic states, and tried no others. Bader's charges are from critic2. Neighbours are listed out to 2.98 Å, or to 1.22 times the nearest one's distance if that is more, and gaps are those on the k-mesh. There is no spin–orbit coupling, zero-point motion or temperature.", "known_errors": "On the cases calculated so far, the main method missed its check against published measurements, most of them taken from abstracts or at second hand: against solutes' measured enthalpies of segregation to elements' surfaces, the sign was right in 63 of 69. The size was off by 85% (0.33 eV) at the median of 30, and typically 1.7 times the measured one, and the order was right in 87% of the pairs whose measurements differ by over 30%. In a few tests, a finer k-mesh, a thicker slab or single points in a second code, our DFT code, moved a guest's change in the relaxed work by about 0.01 eV, or under 1% of its cell's work. A harder search of 9 random cases moved none by over 0.01 eV. Those forms are included, but a face, or a guest on a site, may have a lower one too. The changes in the rigid work and the traction depend far more on the guest's form, and on how it lies to the cut: with N in AlN, two equally low forms give the first as 0.0 and −1.0 eV. r²SCAN overstates ferromagnetic metals' moments, so PBEsol is the main method here.", "change_in_the_relaxed_work_eV_per_guest": {"PBEsol": -0.49, "r2SCAN": -0.58, "RPBE": -0.49, "r2SCAN+rVV10": -0.61}, "agreement_on_that_change": "The methods agree on the sign. They span 0.12 eV, or 22% of their mean size.", "change_in_the_relaxed_work_percent": {"PBEsol": -7.5, "r2SCAN": -10.1, "RPBE": -9.5, "r2SCAN+rVV10": -9.1}, "change_in_the_rigid_work_eV_per_guest": {"PBEsol": -0.54, "r2SCAN": -0.72, "RPBE": -0.56, "r2SCAN+rVV10": -0.74}, "change_in_the_peak_traction_percent": {"PBEsol": -4.9, "r2SCAN": -9.9, "RPBE": -5.7, "r2SCAN+rVV10": -9.8}, "agreement_on_the_traction's_change": "The methods agree on the sign. They span 5 percentage points, or 66% of their mean size.", "relaxed_work_of_separation_J_per_m2": {"with_guests": {"PBEsol": 4.69, "r2SCAN": 3.94, "RPBE": 3.44, "r2SCAN+rVV10": 4.61}, "clean": {"PBEsol": 5.07, "r2SCAN": 4.38, "RPBE": 3.8, "r2SCAN+rVV10": 5.07}}, "peak_traction_GPa": {"with_guests": {"PBEsol": 34.5, "r2SCAN": 31.3, "RPBE": 27.3, "r2SCAN+rVV10": 33.3}, "clean": {"PBEsol": 36.3, "r2SCAN": 34.7, "RPBE": 28.9, "r2SCAN+rVV10": 36.9}}, "cut": {"bonds_broken_in_the_cell": "12 Co–Co of 2.44 Å", "outermost_atoms": "4 Co on both faces", "gap_between_its_atomic_planes_ang": 1.98}, "perfect_crystal_PBEsol": {"space_group": "P6_3/mmc (194)", "conventional_cell_to_which_the_indices_refer": {"a_ang": 2.457, "c_ang": 3.969, "gamma": 120.0}, "atoms": [{"element": "Co", "neighbours_ang": "6 Co at 2.439, 6 Co at 2.457", "bader_charge_e": 0.0, "moment_muB": 1.64}]}, "guest_in_the_crystal_PBEsol": {"distance_from_the_cut's_middle_ang": 1.0, "neighbours_ang": "6 Co at 2.447, 6 Co at 2.457", "bader_charge_e": 0.37, "moment_muB": -0.06, "expansion_along_the_normal_ang": 0.0, "starts_on_the_coarser_mesh": [{"start": "one of the search's", "ended": "as the one given"}], "structure": {"cell_ang": [[4.915, 0.0, 0.0], [2.457, 4.256, 0.0], [0.0, 0.0, 15.876]], "atoms_ang": ["Co -1.229 -0.708 1.003", "Co -1.229 0.709 2.980", "Co -1.229 -0.710 4.963", "Co -1.229 0.709 6.946", "Co -1.229 -0.710 8.928", "Co -1.229 0.709 10.911", "Co -1.229 -0.708 12.888", "Co -0.002 1.418 1.003", "Co 0.004 2.835 2.973", "Co 0.001 1.419 4.963", "Co 0.000 2.837 6.946", "Co 0.001 1.419 8.928", "Co 0.004 2.835 10.918", "Co -0.002 1.418 12.888", "Co -0.008 2.842 14.883", "Co 1.229 -0.709 0.995", "Co 1.229 0.713 2.973", "Co 1.229 -0.709 4.960", "Co 1.229 0.710 6.946", "Co 1.229 -0.709 8.931", "Co 1.229 0.713 10.918", "Co 1.229 -0.709 12.896", "Co 1.229 0.700 14.883", "Co 2.459 1.418 1.003", "Co 2.454 2.835 2.973", "Co 2.456 1.419 4.963", "Co 2.457 2.837 6.946", "Co 2.456 1.419 8.928", "Co 2.454 2.835 10.918", "Co 2.459 1.418 12.888", "Co 2.465 2.842 14.883", "Si -1.229 0.709 14.883"]}}, "guest_on_a_face_PBEsol": {"face": "upper", "height_over_the_host's_outermost_atom_ang": 0.05, "neighbours_ang": "9 Co at 2.456", "bader_charge_e": 0.15, "moment_muB": -0.06, "work_function_eV": {"upper_face": 4.96, "lower_face": 5.14}, "moment_muB_per_cell": 48.58, "starts_on_the_coarser_mesh": [{"start": "one of the search's", "ended": "as the one given"}], "structure": {"cell_ang": [[4.915, 0.0, 0.0], [2.457, 4.256, 0.0], [0.0, 0.0, 26.4]], "atoms_ang": ["Co -1.229 -0.709 6.295", "Co -1.229 0.710 8.222", "Co -1.229 -0.708 10.235", "Co -1.229 0.710 12.203", "Co -1.229 -0.709 14.188", "Co -1.229 0.710 16.165", "Co -1.229 -0.710 18.145", "Co 0.000 1.419 6.295", "Co -0.001 2.838 8.223", "Co -0.001 1.418 10.235", "Co 0.000 2.838 12.203", "Co 0.000 1.419 14.188", "Co 0.005 2.835 16.167", "Co 0.001 1.419 18.145", "Co -0.002 2.839 20.098", "Co 1.228 -0.709 6.296", "Co 1.228 0.709 8.223", "Co 1.228 -0.709 10.232", "Co 1.228 0.710 12.203", "Co 1.228 -0.709 14.188", "Co 1.228 0.715 16.167", "Co 1.228 -0.709 18.148", "Co 1.228 0.707 20.098", "Co 2.457 1.419 6.295", "Co 2.457 2.838 8.223", "Co 2.458 1.418 10.235", "Co 2.457 2.838 12.203", "Co 2.457 1.419 14.188", "Co 2.452 2.835 16.167", "Co 2.456 1.419 18.145", "Co 2.459 2.839 20.098", "Si -1.229 0.710 20.146"]}}, "clean_slab_PBEsol": {"work_function_eV": 5.13, "moment_muB_per_cell": 51.3, "largest_move_from_the_crystal's_sites_ang": 0.04}, "rigid_opening_with_guests_PBEsol": {"columns": ["opening_ang", "energy_J_per_m2", "traction_GPa", "largest_moment_muB"], "rows": ["0 | 0.0 | -0.03 | 1.64", "0.25 | 0.411 | 27.8 | 1.71", "0.45 | 1.046 | 34.5 | 1.74", "0.51 | 1.254 | 34.5 | 1.74", "0.65 | 1.734 | 33.5 | 1.75", "0.9 | 2.518 | 28.2 | 1.76", "1.4 | 3.631 | 16.2 | 1.76", "2.2 | 4.431 | 5.39 | 1.76", "apart | 4.732 | – | 1.76"]}, "rigid_opening_clean_PBEsol": {"columns": ["opening_ang", "energy_J_per_m2", "traction_GPa", "largest_moment_muB"], "rows": ["0 | 0.0 | -0.28 | 1.64", "0.25 | 0.416 | 28.7 | 1.7", "0.45 | 1.076 | 35.7 | 1.74", "0.54 | 1.403 | 36.3 | 1.75", "0.65 | 1.801 | 35.6 | 1.76", "0.9 | 2.638 | 30.7 | 1.77", "1.4 | 3.866 | 18.5 | 1.77", "2.2 | 4.782 | 6.15 | 1.76", "apart | 5.146 | – | 1.75"]}, "run_times": ["PBEsol relaxation of the crystal, in VASP (2 atoms): 621 s on 16 vCPUs (AMD EPYC).", "a search of cuts and their faces on the learned potential PET-OMat (8 atoms): 59 s on 16 vCPUs (Intel Xeon).", "PBEsol relaxation of a slab, in VASP (8 atoms): 302 s on 16 vCPUs (AMD EPYC).", "PBEsol relaxation of a slab, from a shake, in VASP (8 atoms): 1,439 s on 16 vCPUs (AMD EPYC).", "a search of faces in a wider cell on the learned potential PET-OMat (32 atoms): 174 s on 16 vCPUs (AMD EPYC).", "PBEsol relaxation of a slab, in VASP, 2 runs (32 atoms): 1,550 to 3,781 s each on 32 vCPUs (AMD EPYC).", "PBEsol relaxation of a slab, from a shake, in VASP (32 atoms): 11,668 s on 32 vCPUs (AMD EPYC).", "a search of a guest's sites on the learned potential PET-OMat (32 atoms): 52 s on 16 vCPUs (AMD EPYC).", "PBEsol single point of the closed cell, in VASP, 3 runs (32 atoms): 987 to 1,456 s each on 32 vCPUs (AMD EPYC, Intel Xeon).", "PBEsol single point of a slab, in VASP, 4 runs (32 atoms): 1,635 to 2,014 s each on 32 vCPUs (AMD EPYC, Intel Xeon).", "PBEsol single point of a partly opened cut, in VASP, 14 runs (32 atoms): 1,065 to 2,095 s each on 32 vCPUs (AMD EPYC, Intel Xeon).", "r²SCAN relaxation of the crystal, in VASP (2 atoms): 538 s on 16 vCPUs (AMD EPYC).", "r²SCAN single point of the closed cell, in VASP, 2 runs (32 atoms): 1,432 to 1,971 s each on 32 vCPUs (AMD EPYC, Intel Xeon).", "r²SCAN single point of a slab, in VASP, 4 runs (32 atoms): 1,884 to 3,887 s each on 32 vCPUs (AMD EPYC, Intel Xeon).", "r²SCAN single point of a partly opened cut, in VASP, 2 runs (32 atoms): 2,935 to 3,366 s each on 32 vCPUs (AMD EPYC).", "RPBE relaxation of the crystal, in VASP (2 atoms): 219 s on 16 vCPUs (AMD EPYC).", "RPBE single point of the closed cell, in VASP, 2 runs (32 atoms): 1,118 to 1,320 s each on 32 vCPUs (AMD EPYC, Intel Xeon).", "RPBE single point of a slab, in VASP, 4 runs (32 atoms): 1,266 to 4,799 s each on 32 vCPUs (AMD EPYC, Intel Xeon).", "RPBE single point of a partly opened cut, in VASP, 2 runs (32 atoms): 1,267 to 1,412 s each on 32 vCPUs (Intel Xeon).", "r²SCAN+rVV10 single point of the closed cell, in VASP, 2 runs (32 atoms): 1,584 to 2,152 s each on 32 vCPUs (Intel Xeon).", "r²SCAN+rVV10 single point of a slab, in VASP, 4 runs (32 atoms): 2,270 to 4,130 s each on 32 vCPUs (AMD EPYC, Intel Xeon).", "r²SCAN+rVV10 single point of a partly opened cut, in VASP, 2 runs (32 atoms): 2,944 to 3,358 s each on 32 vCPUs (AMD EPYC).", "PBEsol relaxation of the crystal with its guest, in VASP (32 atoms): 2,339 s on 32 vCPUs (AMD EPYC)."]}